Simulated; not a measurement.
{"series": "Adsorption of NH3 on monoclinic HfO₂(-111)", "what_changes": "how the surface is ended", "about": "These values are gathered from the members' own records, and the series may have further members that aren't given here. A pair of members is compared in the methods that have both. The methods disagree on it if two put it in opposite orders, each by more than any stated margin, and it's otherwise too close to tell if one is within that margin. Signs are counted likewise. A percentage is null where the mean size is within the margin. Agreement between methods doesn't show that they're right.", "quantities": [{"quantity": "adsorption energy, in eV", "methods_and_checks": ["Plane-wave PAW DFT, with one adsorbate in a periodic slab's cell. A learned potential proposed the poses, r²SCAN+rVV10 relaxed the best, and the other functionals took its lowest structure, which they relaxed again on metals and left as it was elsewhere, so another form may be lower in them. Each value is for the lowest structure found in which the adsorbate stays whole, counted from the clean slab and the free adsorbate, and is negative for binding. A member that reacted in every start, or in effect in its lowest structure, is missing. Reactions weren't searched for and no barrier was calculated, so a member with no remark on a lower product may be only metastable too. Members can also differ in their cell, as each one's coverage shows, and unlike surfaces in their slab's thickness and in how fully they're ended."], "members": [{"member": "bare monoclinic HfO₂(-111)", "note": "0.8 per nm²; N bonded to the surface's Hf at 2.35 Å, hydrogen-bonded", "r²SCAN+rVV10": -1.43, "rev-vdW-DF2": -1.29, "RPBE-D3": -1.21, "HSE06-D3": -1.39, "ωB97M-V": -1.44}, {"member": "chlorinated monoclinic HfO₂(-111), with 2.3 terminal Cl and 6.9 bridging Cl per nm²", "note": "0.8 per nm²; N bonded to the surface's Hf at 2.47 Å; its class is unchecked against measurements", "r²SCAN+rVV10": -0.67, "rev-vdW-DF2": -0.58, "RPBE-D3": -0.5, "HSE06-D3": -0.67, "ωB97M-V": -0.68}, {"member": "fluorinated monoclinic HfO₂(-111), with 18.3 F per nm²", "note": "0.8 per nm²; N bonded to the surface's Hf at 2.36 Å, hydrogen-bonded, with 1 Hf–F bond of the slab opened; counted from a metastable form of the clean slab; its class is unchecked against measurements", "r²SCAN+rVV10": -1.42, "rev-vdW-DF2": -1.23, "RPBE-D3": -1.08, "HSE06-D3": -1.43, "ωB97M-V": -1.42}, {"member": "hydroxylated monoclinic HfO₂(-111), with 2.3 terminal OH and 2.3 bridging OH per nm²", "note": "0.8 per nm²; N bonded to the surface's Hf at 2.35 Å, hydrogen-bonded; its class is unchecked against measurements", "r²SCAN+rVV10": -1.47, "rev-vdW-DF2": -1.32, "RPBE-D3": -1.26, "HSE06-D3": -1.44, "ωB97M-V": -1.49}, {"member": "hydroxylated monoclinic HfO₂(-111), with 2.3 terminal OH, 2.3 bridging OH and 2.3 H₂O per nm²", "note": "0.8 per nm²; N bonded to the surface's Hf at 2.37 Å; its class is unchecked against measurements", "r²SCAN+rVV10": -1.2, "rev-vdW-DF2": -1.05, "RPBE-D3": -1.0, "HSE06-D3": -1.15, "ωB97M-V": -1.18}], "agreement": {"margin": 0.05, "all methods": {"on_each_member's_sign": {"agree": 5, "disagree": 0}, "on_each_pair's_order": {"agree": 7, "disagree": 0, "too_close_to_tell": 3}}, "rev-vdW-DF2 against r²SCAN+rVV10": {"on_each_member's_sign": {"agree": 5, "disagree": 0}, "on_each_pair's_order": {"agree": 7, "disagree": 0, "too_close_to_tell": 3}, "mean_difference": 0.144, "mean_absolute_difference_as_percent_of_the_mean_size": 11.6, "mean_absolute_difference_in_changes_between_members_as_percent_of_their_mean_size": 11.5}, "RPBE-D3 against r²SCAN+rVV10": {"on_each_member's_sign": {"agree": 5, "disagree": 0}, "on_each_pair's_order": {"agree": 7, "disagree": 0, "too_close_to_tell": 3}, "mean_difference": 0.228, "mean_absolute_difference_as_percent_of_the_mean_size": 18.4, "mean_absolute_difference_in_changes_between_members_as_percent_of_their_mean_size": 19.7}, "HSE06-D3 against r²SCAN+rVV10": {"on_each_member's_sign": {"agree": 5, "disagree": 0}, "on_each_pair's_order": {"agree": 7, "disagree": 0, "too_close_to_tell": 3}, "mean_difference": 0.022, "mean_absolute_difference_as_percent_of_the_mean_size": 2.1, "mean_absolute_difference_in_changes_between_members_as_percent_of_their_mean_size": 8.7}, "ωB97M-V against r²SCAN+rVV10": {"on_each_member's_sign": {"agree": 5, "disagree": 0}, "on_each_pair's_order": {"agree": 7, "disagree": 0, "too_close_to_tell": 3}, "mean_difference": -0.004, "mean_absolute_difference_as_percent_of_the_mean_size": 1.0, "mean_absolute_difference_in_changes_between_members_as_percent_of_their_mean_size": 4.9}}}]}